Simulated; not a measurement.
{"material": "Cmce KO(110) on I4₁/amd ThSiO₄(100)", "family": "junctions of semiconductors and insulators", "design": {"substrate": "ThSiO4", "film": "KO", "fit": 1}, "method": "One abrupt interface between two stoichiometric slabs in vacuum, at 0 K, with the film strained to the substrate. Indices are on the axes of each space group's standard setting. Each crystal was relaxed beforehand in r²SCAN+rVV10 in VASP. The learned potential PET-MAD ranked its faces and endings, and with D3 chose the arrangement, and but for magnetic metals and some other magnets set the film's thinning and inner displacements and each slab's far face, which DFT holds as they are. r²SCAN+rVV10 in our DFT code (PAW, 480 eV, dipole correction) relaxed up to 6 Å on each side of the interface, and the same atoms of each slab alone, for up to three pairs of endings. The values are those of the pair with the highest work of separation less the cost of its two cuts, which is the potential's less what the bare slabs gain in DFT. Band edges are those of the unstrained bulk crystals in HSE06, plus any spin–orbit shift from r²SCAN in VASP, lined up by the atoms' potentials in each slab's middle, and followed to the interface along any field there.", "check_against_measurements": {"summary": "The valence offsets were compared with published measurements on 103 pairs, whatever face was measured, and the conduction offsets on 40, many of them derived from measured gaps. They were 0.91 and 0.93 eV off (root mean square). Half of the valence offsets were within 0.38 eV, but 19 missed by over 1 eV, and the worst by 3.9 eV. Sorted afterwards, those with a face that is said to be made neutral by a partly filled plane, or with a warning of a field, did no better than predicting no change, and those with a gap of over 6 eV were about 1.2 eV off. The work and the dipole are unchecked. About a fifth of the library was added after this comparison: most of its magnets, ordered alloys and semimetals, every crystal of over 24 atoms, and those with Pr, Nd or a noble gas.", "properties": {"valence offset": {"bar": "missed, with a mean error in a change of 0.92 eV, against a bar of 0.35 and 1.76 for predicting no change", "least_change_taken_as_resolved": "0.95 eV"}, "conduction offset": {"bar": "missed, with a mean error in a change of 0.70 eV, against a bar of 0.35 and 1.42 for predicting no change", "least_change_taken_as_resolved": "0.95 eV"}}}, "known_limit": "Our DFT code often warns that a k-mesh, which is shifted off Γ, lacks the crystal's symmetry. For 107 bulk crystals with that warning, the HSE06 gaps were within 0.1 eV of VASP's. Its effect on the slabs is untested.", "warnings": ["Nothing tests how far the two crystals would react in time, or whether this interface could be grown. Other faces, endings or oxygen contents can give very different values."], "caution": "Some of these results are doubtful; see the notes after them.", "substrate": {"formula": "ThSiO4", "space_group": "I4_1/amd", "lattice_lengths_A": [7.125, 7.125, 6.331], "face": "(100)", "cells_in_the_ending": 1, "outer_planes_before_relaxing": "O₂, Th₂Si₂O₄ at 1.3 Å, O₂ at 2.5 Å", "on_the_relaxed_bare_face": "each element's outermost atom lies at a depth of 0.0 Å for O, 1.1 Å for Si and 1.2 Å for Th", "hse06_gap_eV": 6.8, "r2scan_rvv10_gap_without_spin_orbit_coupling_eV": 5.6, "spin_orbit_coupling_included": true, "bare_ionisation_energy_eV": 8.25, "bare_electron_affinity_eV": 1.45}, "film": {"formula": "KO", "space_group": "Cmce", "lattice_lengths_A": [6.664, 6.911, 6.423], "face": "(110)", "cells_in_the_ending": 1, "outer_planes_before_relaxing": "KO, KO at 0.9 Å, KO at 2.4 Å", "on_the_relaxed_bare_face": "each element's outermost atom lies at a depth of 0.0 Å for K and 0.2 Å for O", "note": "The lattice lengths are the unstrained crystal's, and the bare levels the strained film's.", "hse06_gap_eV": 4.24, "r2scan_rvv10_gap_without_spin_orbit_coupling_eV": 2.93, "spin_orbit_coupling_included": false, "bare_ionisation_energy_eV": 3.57, "bare_electron_affinity_eV": -0.67}, "fit": "3 cells of KO(110) on 2 of ThSiO₄(100), with [001] along [001], in 90.2 Å² and 240 atoms; the film is strained by −1.1% and −1.4% in the plane and +1.2% along its normal", "values": {"valence_offset_eV": 1.46, "conduction_offset_eV": -1.11, "work_of_separation_J_per_m2": 1.33, "shortest_distance_across_A": 2.27, "interface_dipole_eV": -3.22, "alignment": "straddling (type I), with the lower conduction edge in KO and the higher valence edge in KO"}, "standard_errors": {}, "definitions": {"valence_offset_eV": "The film's valence edge less the substrate's.", "conduction_offset_eV": "The film's conduction edge less the substrate's.", "work_of_separation_J_per_m2": "The energy to part the interface into two relaxed slabs, with the film still strained.", "shortest_distance_across_A": "The shortest distance between an atom of the substrate and one of the film.", "interface_dipole_eV": "How far joining raises the film's levels against the substrate's, from where a common vacuum level puts them."}, "search": ["the learned potential PET-MAD, with D3's dispersion, relaxed 32 placings, and has a work of separation of 1.36 J/m² for this one", "ThSiO₄ ends, before relaxing and in one cell of its face, in O₂, Th₂Si₂O₄ at 1.3 Å, O₂ at 2.5 Å", "KO ends, before relaxing and in one cell of its face, in KO, KO at 0.9 Å, KO at 2.4 Å"], "other_endings": [], "bonding": "shortest distance across 2.27 Å (O–Th, the film's atom first); contacts within 1.17 times their covalent radii and 0.7 Å of both atoms' shortest: O–Th 4.4 per nm² at 2.27–2.53 Å, K–O 17.7 per nm² at 2.49–3.05 Å, K–Si 5.5 per nm² at 3.14–3.50 Å", "structure": {"cell_A": [[6.331, 0.0, 0.0], [0.0, 14.249, 0.0], [0.0, 0.0, 53.76]], "symbols": "O O Th Th Si Si O O O O O O O O Th Th Si Si O O O O O O O O Th Th Si Si O O O O O O O O Th Th Si Si O O O O O O O O Th Th Si Si O O O O O O O O Th Th Si Si O O O O O O O O Th Th Si Si O O O O O O O O Th Th Si Si O O O O O O O O Th Th Si Si O O O O O O O O Th Th Si Si O O O O O O O O Th Th Si Si O O O O O O O O Th Th Si Si O O O O O O K O O K K O O K K O O K K O O K K O O K K O O K K O O K K O O K K O O K K O O K K O O K K O O K K O O K K O O K K O O K K O O K K O O K K O O K K O O K K O O K K O O K K O O K K O O K K O O K", "substrate_atoms": 144, "positions_from_the_learned_potential_A": [[5.18, 3.56, 7.22], [5.89, 14.25, 7.22], [1.46, 14.24, 8.42], [3.28, 3.56, 8.42], [0.01, 3.56, 8.33], [4.73, 14.24, 8.34], [1.1, 2.32, 8.32], [3.65, 1.24, 8.32], [1.1, 4.8, 8.32], [3.65, 5.88, 8.32], [5.72, 14.25, 9.69], [5.36, 3.56, 9.69], [2.09, 14.24, 10.67], [2.65, 3.56, 10.67], [4.77, 3.56, 11.94], [6.31, 14.25, 11.94], [3.15, 14.24, 11.93], [1.59, 3.56, 11.93], [4.2, 5.86, 11.94], [0.55, 4.82, 11.94], [4.19, 1.26, 11.94], [0.55, 2.3, 11.94], [2.63, 3.56, 13.19], [2.12, 0.0, 13.19], [5.29, 3.56, 14.23], [5.79, 0.0, 14.23], [1.58, 0.0, 15.49], [3.17, 3.56, 15.49], [0.0, 3.56, 15.49], [4.75, 0.0, 15.49], [1.04, 2.3, 15.49], [3.7, 1.26, 15.49], [1.04, 4.82, 15.49], [3.7, 5.86, 15.49], [5.79, 0.0, 16.76], [5.29, 3.56, 16.76], [2.12, 0.0, 17.8], [2.63, 3.56, 17.8], [4.75, 3.56, 19.06], [0.0, 0.0, 19.06], [3.17, 0.0, 19.06], [1.58, 3.56, 19.06], [4.21, 5.86, 19.06], [0.54, 4.82, 19.06], [4.21, 1.26, 19.06], [0.54, 2.3, 19.06], [2.63, 3.56, 20.32], [2.12, 0.0, 20.32], [5.29, 3.56, 21.36], [5.79, 0.0, 21.36], [1.58, 14.24, 22.56], [3.16, 3.57, 22.61], [6.32, 3.56, 22.62], [4.74, 0.0, 22.6], [1.04, 2.3, 22.59], [3.71, 1.26, 22.59], [1.03, 4.82, 22.63], [3.71, 5.86, 22.62], [5.8, 0.04, 23.86], [5.27, 3.53, 23.87], [2.09, 0.09, 24.79], [2.58, 3.51, 24.88], [4.68, 3.48, 26.17], [0.02, 14.2, 26.06], [3.13, 14.18, 26.03], [1.54, 3.49, 26.15], [4.21, 5.83, 26.16], [0.48, 4.74, 26.23], [4.19, 1.17, 26.26], [0.49, 2.22, 26.1], [2.54, 3.51, 27.41], [2.22, 7.13, 27.46], [5.18, 10.68, 7.22], [5.89, 7.12, 7.22], [1.46, 7.12, 8.42], [3.28, 10.68, 8.42], [0.01, 10.68, 8.33], [4.73, 7.12, 8.34], [1.1, 9.44, 8.32], [3.65, 8.36, 8.32], [1.1, 11.92, 8.32], [3.65, 13.0, 8.32], [5.72, 7.12, 9.69], [5.36, 10.69, 9.69], [2.09, 7.12, 10.67], [2.65, 10.69, 10.67], [4.77, 10.68, 11.94], [6.31, 7.12, 11.94], [3.15, 7.12, 11.93], [1.59, 10.68, 11.93], [4.2, 12.98, 11.94], [0.55, 11.94, 11.94], [4.19, 8.38, 11.94], [0.55, 9.42, 11.94], [2.63, 10.69, 13.19], [2.12, 7.12, 13.19], [5.29, 10.69, 14.23], [5.79, 7.12, 14.23], [1.58, 7.12, 15.49], [3.17, 10.69, 15.49], [0.0, 10.69, 15.49], [4.75, 7.12, 15.49], [1.04, 9.43, 15.49], [3.7, 8.39, 15.49], [1.04, 11.95, 15.49], [3.7, 12.99, 15.49], [5.79, 7.12, 16.76], [5.29, 10.69, 16.76], [2.12, 7.12, 17.8], [2.63, 10.69, 17.8], [4.75, 10.69, 19.06], [0.0, 7.12, 19.06], [3.17, 7.12, 19.06], [1.58, 10.69, 19.06], [4.21, 12.99, 19.06], [0.54, 11.95, 19.06], [4.21, 8.39, 19.06], [0.54, 9.43, 19.06], [2.63, 10.69, 20.32], [2.12, 7.12, 20.32], [5.29, 10.69, 21.36], [5.79, 7.12, 21.36], [1.58, 7.13, 22.62], [3.17, 10.68, 22.65], [6.32, 10.68, 22.64], [4.76, 7.12, 22.63], [1.04, 9.42, 22.62], [3.71, 8.38, 22.62], [1.04, 11.94, 22.63], [3.71, 12.99, 22.61], [5.81, 7.12, 23.88], [5.28, 10.68, 23.89], [2.14, 7.13, 24.91], [2.64, 10.59, 24.93], [4.75, 10.78, 26.28], [0.04, 7.09, 26.2], [3.19, 7.13, 26.16], [1.6, 10.64, 26.19], [4.21, 12.99, 25.83], [0.58, 11.93, 26.07], [4.26, 8.37, 26.21], [0.52, 9.41, 26.28], [2.59, 10.67, 27.48], [2.07, 14.07, 27.25], [0.85, 5.86, 46.54], [1.79, 3.49, 46.36], [2.7, 4.4, 45.59], [3.87, 6.86, 45.68], [0.71, 3.6, 44.03], [5.88, 5.99, 44.14], [4.99, 6.86, 43.28], [3.85, 4.51, 43.21], [0.68, 6.05, 41.67], [1.83, 3.69, 41.65], [2.72, 4.57, 40.81], [3.87, 2.2, 40.79], [0.71, 3.76, 39.24], [5.87, 6.17, 39.26], [5.01, 2.26, 38.35], [3.84, 4.66, 38.36], [0.68, 6.22, 36.82], [1.83, 3.86, 36.8], [2.72, 4.74, 35.95], [3.87, 2.38, 35.93], [0.71, 3.93, 34.38], [5.87, 6.34, 34.4], [5.01, 2.44, 33.51], [3.81, 4.82, 33.61], [0.62, 6.43, 32.0], [1.78, 4.03, 31.9], [2.69, 5.02, 31.21], [4.03, 2.82, 31.19], [0.78, 4.54, 29.25], [5.64, 6.93, 29.84], [5.07, 3.19, 28.5], [3.73, 5.42, 28.85], [0.85, 10.61, 46.54], [1.79, 8.24, 46.36], [2.7, 9.15, 45.59], [3.87, 11.61, 45.68], [0.71, 8.35, 44.03], [5.88, 10.74, 44.14], [4.99, 11.61, 43.28], [3.85, 9.26, 43.21], [0.68, 10.8, 41.67], [1.83, 8.44, 41.65], [2.72, 9.32, 40.81], [3.87, 6.95, 40.79], [0.71, 8.51, 39.24], [5.87, 10.92, 39.26], [5.01, 7.01, 38.35], [3.84, 9.41, 38.36], [0.68, 10.97, 36.82], [1.83, 8.61, 36.8], [2.72, 9.49, 35.95], [3.87, 7.13, 35.93], [0.71, 8.68, 34.38], [5.87, 11.09, 34.4], [4.97, 7.22, 33.59], [3.81, 9.69, 33.54], [0.71, 11.16, 32.06], [1.76, 8.86, 31.92], [2.72, 9.7, 31.11], [3.73, 7.32, 31.48], [0.96, 8.96, 29.22], [5.57, 10.84, 28.67], [5.81, 6.96, 28.38], [3.93, 8.8, 28.87], [0.85, 1.11, 46.54], [1.79, 12.98, 46.36], [2.7, 13.9, 45.59], [3.87, 2.11, 45.68], [0.71, 13.1, 44.03], [5.88, 1.24, 44.14], [4.99, 2.11, 43.28], [3.85, 14.0, 43.21], [0.68, 1.3, 41.67], [1.83, 13.19, 41.65], [2.72, 14.07, 40.81], [3.87, 11.7, 40.79], [0.71, 13.26, 39.24], [5.87, 1.42, 39.26], [5.01, 11.76, 38.35], [3.84, 14.16, 38.36], [0.68, 1.47, 36.82], [1.83, 13.36, 36.8], [2.72, 14.24, 35.95], [3.87, 11.88, 35.93], [0.71, 13.43, 34.38], [5.87, 1.59, 34.4], [5.01, 11.96, 33.52], [3.81, 0.08, 33.44], [0.64, 1.53, 31.65], [1.87, 13.39, 31.77], [2.75, 0.08, 31.0], [4.01, 12.05, 30.75], [1.36, 12.51, 29.08], [5.81, 2.16, 29.28], [5.11, 12.18, 28.27], [3.22, 1.36, 28.83]], "relaxed_positions_A": [[5.18, 3.56, 7.22], [5.89, 14.25, 7.22], [1.46, 14.24, 8.42], [3.28, 3.56, 8.42], [0.01, 3.56, 8.33], [4.73, 14.24, 8.34], [1.1, 2.32, 8.32], [3.65, 1.24, 8.32], [1.1, 4.8, 8.32], [3.65, 5.88, 8.32], [5.72, 14.25, 9.69], [5.36, 3.56, 9.69], [2.09, 14.24, 10.67], [2.65, 3.56, 10.67], [4.77, 3.56, 11.94], [6.31, 14.25, 11.94], [3.15, 14.24, 11.93], [1.59, 3.56, 11.93], [4.2, 5.86, 11.94], [0.55, 4.82, 11.94], [4.19, 1.26, 11.94], [0.55, 2.3, 11.94], [2.63, 3.56, 13.19], [2.12, 0.0, 13.19], [5.29, 3.56, 14.23], [5.79, 0.0, 14.23], [1.58, 0.0, 15.49], [3.17, 3.56, 15.49], [0.0, 3.56, 15.49], [4.75, 0.0, 15.49], [1.04, 2.3, 15.49], [3.7, 1.26, 15.49], [1.04, 4.82, 15.49], [3.7, 5.86, 15.49], [5.79, 0.0, 16.76], [5.29, 3.56, 16.76], [2.12, 0.0, 17.8], [2.63, 3.56, 17.8], [4.75, 3.56, 19.06], [0.0, 0.0, 19.06], [3.17, 0.0, 19.06], [1.58, 3.56, 19.06], [4.21, 5.86, 19.06], [0.54, 4.82, 19.06], [4.21, 1.26, 19.06], [0.54, 2.3, 19.06], [2.63, 3.56, 20.32], [2.12, 0.0, 20.32], [5.29, 3.56, 21.36], [5.79, 0.0, 21.36], [1.58, 14.25, 22.56], [3.15, 3.57, 22.61], [6.32, 3.55, 22.63], [4.74, 0.01, 22.61], [1.04, 2.3, 22.6], [3.7, 1.27, 22.6], [1.03, 4.82, 22.64], [3.71, 5.86, 22.63], [5.79, 0.04, 23.87], [5.27, 3.53, 23.89], [2.08, 0.09, 24.82], [2.58, 3.5, 24.9], [4.68, 3.49, 26.2], [0.02, 14.19, 26.08], [3.13, 14.18, 26.05], [1.53, 3.49, 26.16], [4.2, 5.83, 26.18], [0.47, 4.74, 26.23], [4.19, 1.17, 26.29], [0.48, 2.23, 26.14], [2.53, 3.52, 27.43], [2.22, 7.14, 27.48], [5.18, 10.68, 7.22], [5.89, 7.12, 7.22], [1.46, 7.12, 8.42], [3.28, 10.68, 8.42], [0.01, 10.68, 8.33], [4.73, 7.12, 8.34], [1.1, 9.44, 8.32], [3.65, 8.36, 8.32], [1.1, 11.92, 8.32], [3.65, 13.0, 8.32], [5.72, 7.12, 9.69], [5.36, 10.69, 9.69], [2.09, 7.12, 10.67], [2.65, 10.69, 10.67], [4.77, 10.68, 11.94], [6.31, 7.12, 11.94], [3.15, 7.12, 11.93], [1.59, 10.68, 11.93], [4.2, 12.98, 11.94], [0.55, 11.94, 11.94], [4.19, 8.38, 11.94], [0.55, 9.42, 11.94], [2.63, 10.69, 13.19], [2.12, 7.12, 13.19], [5.29, 10.69, 14.23], [5.79, 7.12, 14.23], [1.58, 7.12, 15.49], [3.17, 10.69, 15.49], [0.0, 10.69, 15.49], [4.75, 7.12, 15.49], [1.04, 9.43, 15.49], [3.7, 8.39, 15.49], [1.04, 11.95, 15.49], [3.7, 12.99, 15.49], [5.79, 7.12, 16.76], [5.29, 10.69, 16.76], [2.12, 7.12, 17.8], [2.63, 10.69, 17.8], [4.75, 10.69, 19.06], [0.0, 7.12, 19.06], [3.17, 7.12, 19.06], [1.58, 10.69, 19.06], [4.21, 12.99, 19.06], [0.54, 11.95, 19.06], [4.21, 8.39, 19.06], [0.54, 9.43, 19.06], [2.63, 10.69, 20.32], [2.12, 7.12, 20.32], [5.29, 10.69, 21.36], [5.79, 7.12, 21.36], [1.58, 7.13, 22.62], [3.18, 10.68, 22.65], [6.32, 10.69, 22.64], [4.76, 7.12, 22.63], [1.04, 9.43, 22.63], [3.71, 8.38, 22.63], [1.04, 11.94, 22.64], [3.71, 12.99, 22.61], [5.8, 7.11, 23.89], [5.28, 10.68, 23.91], [2.13, 7.13, 24.93], [2.65, 10.58, 24.95], [4.74, 10.78, 26.31], [0.05, 7.08, 26.22], [3.19, 7.13, 26.18], [1.6, 10.63, 26.2], [4.2, 12.98, 25.84], [0.59, 11.92, 26.09], [4.26, 8.37, 26.23], [0.51, 9.4, 26.31], [2.58, 10.66, 27.49], [2.07, 14.07, 27.28], [0.85, 5.85, 46.55], [1.8, 3.48, 46.37], [2.71, 4.39, 45.6], [3.87, 6.85, 45.69], [0.71, 3.59, 44.04], [5.88, 5.98, 44.14], [4.99, 6.85, 43.29], [3.86, 4.5, 43.22], [0.68, 6.04, 41.68], [1.83, 3.68, 41.66], [2.72, 4.56, 40.82], [3.87, 2.19, 40.8], [0.71, 3.75, 39.25], [5.87, 6.16, 39.26], [5.01, 2.25, 38.36], [3.84, 4.65, 38.37], [0.68, 6.21, 36.82], [1.83, 3.85, 36.81], [2.72, 4.73, 35.96], [3.87, 2.37, 35.94], [0.71, 3.92, 34.39], [5.87, 6.33, 34.41], [5.01, 2.43, 33.53], [3.82, 4.82, 33.62], [0.61, 6.43, 32.01], [1.78, 4.04, 31.93], [2.68, 5.03, 31.25], [4.0, 2.82, 31.21], [0.77, 4.54, 29.26], [5.66, 6.94, 29.86], [5.08, 3.17, 28.49], [3.71, 5.43, 28.88], [0.85, 10.6, 46.55], [1.8, 8.23, 46.37], [2.71, 9.14, 45.6], [3.87, 11.6, 45.69], [0.71, 8.34, 44.04], [5.88, 10.73, 44.14], [4.99, 11.6, 43.29], [3.86, 9.24, 43.22], [0.68, 10.79, 41.68], [1.83, 8.43, 41.66], [2.72, 9.31, 40.82], [3.87, 6.94, 40.8], [0.71, 8.5, 39.25], [5.87, 10.9, 39.26], [5.01, 7.0, 38.36], [3.84, 9.4, 38.37], [0.68, 10.96, 36.82], [1.83, 8.6, 36.81], [2.72, 9.48, 35.96], [3.87, 7.12, 35.94], [0.71, 8.67, 34.39], [5.87, 11.08, 34.41], [4.98, 7.22, 33.62], [3.81, 9.69, 33.54], [0.69, 11.16, 32.04], [1.77, 8.87, 31.93], [2.71, 9.72, 31.12], [3.72, 7.32, 31.49], [0.95, 8.96, 29.21], [5.56, 10.87, 28.7], [5.8, 6.95, 28.4], [3.93, 8.8, 28.89], [0.85, 1.1, 46.55], [1.8, 12.97, 46.37], [2.71, 13.89, 45.6], [3.87, 2.1, 45.69], [0.71, 13.09, 44.04], [5.88, 1.23, 44.14], [4.99, 2.1, 43.29], [3.86, 13.99, 43.22], [0.68, 1.29, 41.68], [1.83, 13.18, 41.66], [2.72, 14.06, 40.82], [3.87, 11.69, 40.8], [0.71, 13.25, 39.25], [5.87, 1.41, 39.26], [5.01, 11.75, 38.36], [3.84, 14.15, 38.37], [0.68, 1.46, 36.82], [1.83, 13.35, 36.81], [2.72, 14.23, 35.96], [3.87, 11.87, 35.94], [0.71, 13.42, 34.39], [5.87, 1.58, 34.41], [5.01, 11.96, 33.53], [3.82, 0.06, 33.43], [0.62, 1.54, 31.66], [1.87, 13.39, 31.78], [2.74, 0.1, 31.03], [4.01, 12.06, 30.71], [1.36, 12.48, 29.09], [5.8, 2.21, 29.35], [5.1, 12.21, 28.26], [3.21, 1.38, 28.84]], "largest_force_eV_per_A": 0.038}, "notes_on_the_results": {"warnings": ["The joined cell has rearranged, moving an atom of K in KO by 1.4 Å, and another search could end elsewhere."]}, "run_times": ["structure search with the learned potential PET-MAD and D3 (240 atoms): 1,069 s on 16 vCPUs (AMD EPYC).", "r²SCAN+rVV10 potentials and edges of a bulk crystal in our DFT code, 2 runs (8 to 12 atoms): 4 to 6 s each on 16 vCPUs (AMD EPYC).", "HSE06 band edges of a bulk crystal in our DFT code, 2 runs (8 to 12 atoms): 7 to 11 s each on 16 vCPUs (AMD EPYC).", "r²SCAN+rVV10 relaxation of a slab in our DFT code, 3 runs (96 to 240 atoms): 127 to 1,277 s each on 16 vCPUs (AMD EPYC).", "r²SCAN+rVV10 single point of a slab in our DFT code, 3 runs (96 to 240 atoms): 47 to 601 s each on 16 vCPUs (AMD EPYC, Intel Xeon)."]}